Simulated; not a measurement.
{"property": "how strain changes a point defect's energies", "host": "wurtzite AlN", "formula": "AlN", "defect": "B on a site of Al paired with an interstitial H", "symbol": "B_Al–H_i", "method": "Plane-wave PAW DFT, in a supercell of 160 sites with one k-point away from Γ, Gaussian smearing of 0.01 eV and no symmetry, at 0 K and without vibrations, dispersion or spin–orbit coupling. Each charge starts from its own lowest site, structure and spin, which a search of many sites, rebonded shapes and random moves had found in r²SCAN and HSE06, without strain and with an older build. HSE06 relaxed the atoms to 0.005 eV/Å without strain, and to 0.01 at each strain of the series. DD-r²SCAN and r²SCAN each moved the atoms again, without strain. Each method has its own lattice and elastic constants, and its cutoff's middle is 510 eV in HSE06, 570 eV in DD-r²SCAN and 570 eV in r²SCAN. DD-r²SCAN is a dielectric-dependent global hybrid on r²SCAN, whose 23.6% of exact exchange is the inverse of r²SCAN's optical permittivity. G₀W₀ gives only the slope of the host's gap, on r²SCAN's orbitals and lattice and among 6×6×2 k-points, and warned that its gap or screening isn't converged. Each relaxed cell was searched for lower electronic states. A strained one starts from the unstrained structure and magnetic order, so another form may come lower under strain. Dipoles come from the stress less the perfect supercell's, averaged over the defect's own symmetry. Charged formation energies have Kumagai and Oba's correction, with r²SCAN's static permittivity and its slope in the strain. Their dipoles take the band edge's own slope, in place of the program's estimated offset.", "known_error": "Against measurements, and as a share of their mean size, HSE06 missed the volumes of 12 dopants in Si, Ge, GaAs and diamond by 20% on average, the pressure shifts of 16 levels in Si, Ge, GaAs and InP by 19%, and the traceless dipoles of 6 defects in Si and diamond by 26%, with every clear sign right. Most of those levels' shifts are largely the band's own. No other host was checked, and so no oxide or nitride.", "definitions": "Strain and stress are positive in tension. The conventional cell's a lies along x and its b in the plane of x and y, and tensors are listed as xx, yy, zz, yz, xz and xy. The elastic dipole is minus the formation energy's slope in the strain, with the atoms' chemical potentials fixed. The relaxation volume is that energy's slope in the pressure, where 1 Å³ is 6.24 meV/GPa. It's the crystal's change of volume at a fixed number of sites. An atom's listed neighbours are only its nearest, and may leave out bonds that are over about a tenth longer. A charged defect's values depend on where its electrons go, and have the Fermi level tied to the valence band's top unless they name the conduction band. Where a strain splits either edge, dipoles and slopes take its mean, while the series takes the highest valence state and the lowest conduction one. Under biaxial strain the crystal is a film on the named plane with a free face, and under uniaxial stress a bar along the named direction with free sides, both by linear elasticity. Slopes are for the printed orientation under each equivalent plane or direction. The series takes at each sign the one that lowers the energy most, as if the defect could turn. Each charge is oriented and turned by itself, so the difference of two charges' printed slopes needn't be a level's. The values hold only for the printed form and its copies under the host's symmetry. Any form on an unlike site or along an unlike bond (basal instead of along c, or the reverse) wasn't strained, though it can lie close in energy and have slopes of the other sign.", "notes": [], "host_crystal": {"space_group": "P6_3mc", "a_b_c_Å": {"HSE06": [3.105, 3.105, 4.968], "DD-r²SCAN": [3.094, 3.094, 4.951], "r²SCAN": [3.107, 3.107, 4.979]}, "volume_per_atom_Å3": {"HSE06": 10.37, "DD-r²SCAN": 10.26, "r²SCAN": 10.41}, "bulk_modulus_GPa": {"HSE06": 212, "DD-r²SCAN": 220, "r²SCAN": 210}, "elastic_constants_in_HSE06_GPa": {"C11": 406, "C12": 140, "C13": 110, "C33": 381, "C44": 123, "C66": 133}, "band_gap_eV": {"HSE06": 5.62, "DD-r²SCAN": 6.79, "r²SCAN": 4.91}, "gap_under_pressure_meV_per_GPa": {"HSE06": 43.7, "DD-r²SCAN": 43.8, "r²SCAN": 42.1, "G₀W₀": 47.5}, "dipole_to_add_per_unit_charge_for_the_conduction_band_in_HSE06_eV": [12.2, 12.2, 4.4, 0.0, 0.0, 0.0]}, "states": [{"charge": 1, "net_spin_μB": 0, "structure_in_HSE06": {"point_group_within_0.1_Å": "m", "in_words": "One H lies between the sites, with 1 N at 1.01 Å. One B has 3 N at 1.52 Å and 1 H at 1.77 Å, and lies 0.61 Å from a site of Al, which in the perfect crystal has 4 neighbours at a mean 1.89 Å.", "nearest_atoms_Å": ["H 0.71 0.42 -0.32", "B -0.71 -0.42 0.32", "N 1.55 0.90 -0.60", "N -0.31 -1.71 -0.38", "N -1.63 0.58 -0.38", "N -0.32 -0.19 1.76"]}, "Bader_charges_and_volumes_in_HSE06": "H +0.31 e and 2.3 Å³; B +2.21 e and 2.0 Å³; the perfect host's Al +2.48 e and 3.7 Å³; the perfect host's N -2.48 e and 17.0 Å³", "elastic_dipole_eV": {"HSE06": [-3.1, -9.5, -0.8, -3.0, -5.2, 5.6], "DD-r²SCAN": [-3.1, -9.7, -0.9, -3.1, -5.4, 5.8], "r²SCAN": [-2.8, -9.2, -0.5, -3.0, -5.1, 5.5]}, "relaxation_volume_Å3": {"HSE06": -3.2, "DD-r²SCAN": -3.1, "r²SCAN": -3.0}, "relaxation_volume_with_the_Fermi_level_at_the_conduction_band_Å3": {"HSE06": 3.8, "DD-r²SCAN": 3.9, "r²SCAN": 3.7}, "slopes_of_the_formation_energy": {"meV_per_%_of_biaxial_strain": {"(0 0 1)": {"HSE06": 121, "DD-r²SCAN": 123, "r²SCAN": 117}}, "meV_per_%_of_strain_under_uniaxial_stress": {"[1 0 0], [1 1 0]": {"HSE06": 1, "DD-r²SCAN": 1, "r²SCAN": 1}, "[0 1 0]": {"HSE06": 126, "DD-r²SCAN": 130, "r²SCAN": 124}}}}, {"charge": -1, "net_spin_μB": 0, "structure_in_HSE06": {"point_group_within_0.1_Å": "m", "in_words": "One B has 1 H at 1.22 Å and 3 N at 1.62 to 1.63 Å, and lies 0.78 Å from a site of Al, which in the perfect crystal has 4 neighbours at a mean 1.89 Å. One H lies between the sites, with 1 B at 1.22 Å.", "nearest_atoms_Å": ["B -0.49 -0.28 -0.23", "H 0.49 0.28 0.23", "N 0.32 -1.45 -1.02", "N -1.06 -0.61 1.26", "N -1.09 1.00 -1.02"]}, "Bader_charges_and_volumes_in_HSE06": "B +2.12 e and 2.2 Å³; H -0.79 e and 4.4 Å³", "elastic_dipole_eV": {"HSE06": [4.5, -0.6, -9.5, 2.1, 3.6, 4.4], "DD-r²SCAN": [4.7, -0.6, -9.4, 2.1, 3.7, 4.5], "r²SCAN": [4.5, -0.6, -9.4, 2.1, 3.6, 4.4]}, "relaxation_volume_Å3": {"HSE06": -1.8, "DD-r²SCAN": -1.7, "r²SCAN": -1.8}, "relaxation_volume_with_the_Fermi_level_at_the_conduction_band_Å3": {"HSE06": -8.8, "DD-r²SCAN": -8.7, "r²SCAN": -8.5}, "slopes_of_the_formation_energy": {"meV_per_%_of_biaxial_strain": {"(0 0 1)": {"HSE06": -93, "DD-r²SCAN": -94, "r²SCAN": -91}}, "meV_per_%_of_strain_under_uniaxial_stress": {"[1 0 0], [1 1 0]": {"HSE06": -66, "DD-r²SCAN": -67, "r²SCAN": -65}, "[0 1 0]": {"HSE06": 33, "DD-r²SCAN": 34, "r²SCAN": 33}}}}], "levels": [{"transition": "(+1/-1)", "above_the_valence_band_eV": {"HSE06": 3.93, "DD-r²SCAN": 4.44, "r²SCAN": 3.33}, "growth_of_its_distance_from_the_valence_band_meV_per_GPa": {"HSE06": 4, "DD-r²SCAN": 5, "r²SCAN": 4}, "growth_of_its_distance_from_the_conduction_band_meV_per_GPa": {"HSE06": 39, "DD-r²SCAN": 39, "r²SCAN": 38}}], "agreement_of_the_methods": "Each of the defect's volumes and slopes has 3 methods. Of the 11 that aren't close to zero, they agree on every sign, and their range is a median 4% of the largest size. They agree on the order of the charges' volumes.", "series_in_HSE06": {"hydrostatic_pressure": {"volume_change_%": [-1.5, 0.0, 1.5], "pressure_GPa": [3.27, 0.0, -3.08], "band_gap_eV": [5.761, 5.623, 5.485], "charge_+1": {"change_in_formation_energy_meV": [-65, 0, 61], "the_same_at_the_conduction_band_meV": [74, 0, -77], "mean_distance_from_H_to_its_1_nearest_N_Å": [1.005, 1.007, 1.008], "mean_distance_from_B_to_its_3_nearest_N_Å": [1.514, 1.52, 1.525]}, "charge_-1": {"change_in_formation_energy_meV": [-40, 0, 34], "mean_distance_from_B_to_its_1_nearest_H_Å": [1.219, 1.219, 1.22], "mean_distance_from_H_to_its_1_nearest_B_Å": [1.219, 1.219, 1.22]}, "(+1/-1)_above_the_valence_band_eV": [3.938, 3.926, 3.912]}, "biaxial_strain_on_(0 0 1)": {"strain_%": [-2.0, -1.0, 0.0, 1.0, 2.0], "stress_GPa": [-10.51, -5.05, 0.0, 4.65, 8.92], "volume_change_per_unit_strain": 1.42, "band_gap_eV": [6.014, 5.84, 5.623, 5.405, 5.189], "rise_of_the_valence_top_beyond_its_mean_slope_meV": [28, -2, 0, -4, -15], "charge_+1": {"change_in_formation_energy_meV": [-242, -130, 0, 110, 201], "the_same_at_the_conduction_band_meV": [150, 88, 0, -108, -233], "mean_distance_from_H_to_its_1_nearest_N_Å": [1.004, 1.006, 1.007, 1.008, 1.01], "mean_distance_from_B_to_its_3_nearest_N_Å": [1.512, 1.516, 1.52, 1.524, 1.528]}, "charge_-1": {"change_in_formation_energy_meV": [126, 87, 0, -96, -200], "mean_distance_from_B_to_its_1_nearest_H_Å": [1.222, 1.221, 1.219, 1.218, 1.217], "mean_distance_from_H_to_its_1_nearest_B_Å": [1.222, 1.221, 1.219, 1.218, 1.217]}, "(+1/-1)_above_the_valence_band_eV": [4.109, 4.034, 3.926, 3.823, 3.725]}, "uniaxial_stress_along_[1 0 0]_unless_another_is_named": {"strain_%": [-1.0, 0.0, 1.0], "stress_GPa": [-3.53, 0.0, 3.35], "volume_change_per_unit_strain": 0.51, "band_gap_eV": [5.698, 5.623, 5.544], "charge_+1": {"direction": ["[0 1 0]", null, "[1 0 0]"], "change_in_formation_energy_meV": [-127, 0, -2], "the_same_at_the_conduction_band_meV": [-52, 0, -80], "mean_distance_from_H_to_its_1_nearest_N_Å": [1.006, 1.007, 1.008], "mean_distance_from_B_to_its_3_nearest_N_Å": [1.517, 1.52, 1.521]}, "charge_-1": {"direction": ["[0 1 0]", null, "[1 0 0]"], "change_in_formation_energy_meV": [-34, 0, -66], "mean_distance_from_B_to_its_1_nearest_H_Å": [1.221, 1.219, 1.22], "mean_distance_from_H_to_its_1_nearest_B_Å": [1.221, 1.219, 1.22]}, "(+1/-1)_above_the_valence_band_eV": [3.972, 3.926, 3.893]}}, "run_times": ["HSE06 relaxation and search for lower states of the perfect supercell, in the DFT code (160 atoms): 27 s on one H200.", "HSE06 relaxation and search for lower states, in the DFT code, 2 runs (161 atoms): 26 to 30 s each on one H200.", "HSE06 relaxations and searches for lower states under strain of the perfect supercell, in the DFT code, 3 runs (160 atoms): 37 to 61 s each on one H200.", "HSE06 relaxations and searches for lower states under strain of the perfect supercell, in the DFT code (160 atoms): 39 s on one H100.", "HSE06 relaxations and searches for lower states under strain, in the DFT code, 2 runs (161 atoms): 134 to 145 s each on one H200.", "DD-r²SCAN relaxation and search for lower states of the perfect supercell, in the DFT code (160 atoms): 27 s on one H200.", "DD-r²SCAN relaxation and search for lower states, in the DFT code, 2 runs (161 atoms): 30 to 34 s each on one H200.", "r²SCAN relaxation and search for lower states of the perfect supercell, in the DFT code (160 atoms): 79 s on 8 vCPUs (AMD EPYC).", "r²SCAN relaxation and search for lower states, in the DFT code, 2 runs (161 atoms): 76 s each on 8 vCPUs (AMD EPYC)."]}